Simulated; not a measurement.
{"reaction": "Ti(N(CH3)2)4 + CH3CH(CH3)OH → Ti(CH3CH(CH3)O)(N(CH3)2)3 + HN(CH3)2", "what": "Protolysis in the gas: the CH3CH(CH3)O of CH3CH(CH3)OH takes the place of N(CH3)2 on Ti, and that leaves with its H.", "abbreviations": {"CH3CH(CH3)O": "isopropoxide"}, "about": "One reaction of two uncharged molecules in the gas. The first is a precursor for atomic layer or chemical vapour deposition, a fragment of one or the product of its earlier exchanges, and the other a co-reactant, etchant, by-product or radical that it may meet. Such reactions run where doses overlap, and are only analogues of those on a surface. The reaction was listed by rule, so the same pair may react faster in another way, and its molecules may never have been made. Each is taken as a monomer, though some, such as BH3 and many of Al's, dimerise. Formulas show which atoms are joined, and no multiple bonds.", "method": {"program": "PySCF 2.15.1, in Gaussian basis sets with density fitting. Elements beyond Kr have scalar-relativistic core potentials, and lighter ones no relativity.", "search": "The learned potential OrbMol-v2 searched each molecule's shapes, conformers and spins. It sought the path from random guesses with the bonds half made, and by drawing the free molecules together, and followed each saddle down on both sides. Isomers of one complex are taken to interconvert freely.", "structures": "The lowest few forms of each molecule and the lowest path's saddles were relaxed in ωB97X-D3(BJ), in def2-TZVP with def2-SVP on C and H. So were that path's intermediates, and the reactants' complex and the deepest one where the potential binds them by over 34 kJ/mol, in one whole spin. That functional also gave the harmonic vibrations (by finite differences), the dipoles, the Mayer bond orders and the Hirshfeld charges, whose free atoms are spherical, spin-restricted Hartree–Fock ones.", "energies": "Single points on those structures in def2-TZVPD, with no counterpoise correction. ωB97M-V is the main method, and each molecule has the spin that is lowest in it. Open shells are unrestricted, and so is a singlet saddle, pair's complex or molecule with a partly filled d shell, where ωB97X-D3(BJ) finds that lower. Those states were tested for stability only in that functional, from which the others start. The d⁰ molecules of Cr, Ru and Os were tested too, unless a doubt says otherwise, but are taken as open shells only where all four functionals prefer that by 8 kJ/mol or more, since exact exchange favours it. Other singlet molecules are restricted and untested. r²SCAN has no exact exchange, and usually puts barriers too low. Spin–orbit coupling is left out, but for the levels of free O, OH and halogen atoms, which are from separate first-order PBE0 runs in our DFT code.", "thermal_terms": "Ideal gases at 1 bar, of rigid rotors with unscaled harmonic vibrations, each in one conformer. The entropy of modes under about 100 cm⁻¹ is damped by Grimme's formula. All the methods share these terms.", "rates": "Transition-state theory from the free reactants over each saddle, with Eckart's tunnelling. That is in series with their meeting, as hard spheres 5 Å across, and with the products' parting, by detailed balance with such a meeting (or for a single product, with its falling apart at kT/h). They're forward rates, in the limit of high pressure, with any complex in a steady state. An error of 10 kJ/mol changes one eightfold at 300 °C. The shared entropies' error can be tenfold too, and isn't in the spread."}, "known_errors": ["Against measurements on small molecules, ωB97M-V missed three of our five marks. Its reaction enthalpies are off by 7 kJ/mol on average (8%) in 27 cases with no transition metal, which passed, and by 20 (24%) in 14 with one, which missed. Its 16 rates of abstraction are off threefold on average, which passed. Its 12 other rates are off twentyfold, and their changes between like cases by 106%, which missed. The worst are its only two of transition metals: Ti(NMe2)4 with NH3 is ten million times too slow, for no known reason, and Fe(CO)4 with H2, which changes spin, 20,000 times too fast. Its 20 activation energies are off by 7 kJ/mol (42%), which missed. In that order CCSD(T), which lacks that Ti case, is off by 6%, 16%, elevenfold, eightfold and 21%. Four more cases have no calculated rate. Nearly all the rates are of silanes and germanes, and none is of Mo, W, Ru, Rh or Ir, nor of an exchange between centres, a silylation, an addition to an oxo or a transfer of O.", "In 47 random cases with a rate, most of them small, a separate search from other random starts gave one over ten times higher in 1 (2%), by 300,000 times, and over ten times lower in 2.", "DFT refines only the potential's lowest saddle for a stage, unless that fails. "], "molecules": {"Ti(N(CH3)2)4": {"spin": "singlet", "reacting_bonds": ["Ti–N 1.90 Å, order 0.96"], "dipole_D": 0.0, "symmetry_number": 2}, "CH3CH(CH3)OH": {"spin": "singlet", "reacting_bonds": ["H–O 0.96 Å, order 0.98"], "dipole_D": 1.7, "symmetry_number": 1}, "Ti(CH3CH(CH3)O)(N(CH3)2)3": {"spin": "singlet", "reacting_bonds": ["Ti–O 1.81 Å, order 0.90"], "dipole_D": 0.69, "symmetry_number": 1}, "HN(CH3)2": {"spin": "singlet", "reacting_bonds": ["H–N 1.01 Å, order 0.98"], "dipole_D": 1.07, "symmetry_number": 1}}, "reaction_enthalpy_at_298_K_kJ_mol": {"ωB97M-V": -67.0, "PW6B95-D3(BJ)": -66.6, "PBE0-D3(BJ)": -64.2, "r²SCAN-D4": -67.3, "range": "3.1 kJ/mol, 5% of their mean size", "signs": "agree"}, "of_which_zero_point_kJ_mol": 3.3, "reaction_entropy_at_298_K_J_mol_K": 1.8, "ωB97M-V_reaction_free_energy_at_1_bar_kJ_mol": {"100 °C": -67.3, "200 °C": -66.9, "300 °C": -66.4, "400 °C": -65.7}, "paths": [{"whole_spin": "singlet", "tries": 224, "path": "The lowest found. A lower one may exist.", "stages": [{"saddle_between": "the reactants' complex and the products' complex, by descents on the potential, whose saddle is like this one", "imaginary_mode_cm-1": "604i", "enthalpy_over_the_free_reactants_at_298_K_kJ_mol": {"ωB97M-V": -12.9, "PW6B95-D3(BJ)": -10.1, "PBE0-D3(BJ)": -14.4, "r²SCAN-D4": -20.2, "range": "10.1 kJ/mol, 70% of their mean size", "signs": "agree"}, "of_which_zero_point_kJ_mol": -0.5, "entropy_at_298_K_J_mol_K": -210.2, "parting": ["Ti–N 2.10 Å, order 0.70", "H–O 1.10 Å, order 0.62"], "forming": ["Ti–O 2.19 Å, order 0.41", "H–N 1.42 Å, order 0.27"], "charge_on_the_first_reactants_atoms_e": -0.02, "structure_Å": "Ti 0.00 0.00 0.00; C 3.01 -0.07 0.17; H 3.93 -0.68 0.19; H 2.89 0.31 -0.86; H 3.17 0.81 0.82; N 1.84 -0.83 0.57; C 1.94 -1.29 1.95; H 1.04 -1.86 2.23; H 2.81 -1.96 2.09; H 2.05 -0.45 2.66; C -1.56 1.23 -2.19; H -2.14 0.69 -2.96; H -1.30 2.22 -2.62; H -2.22 1.41 -1.33; N -0.39 0.49 -1.78; C 0.54 0.23 -2.86; H 0.07 -0.36 -3.67; H 1.41 -0.34 -2.49; H 0.92 1.17 -3.31; C 0.59 2.01 2.03; H 0.22 1.15 2.62; H 0.03 2.91 2.35; H 1.65 2.18 2.31; N 0.43 1.76 0.61; C 0.87 2.90 -0.17; H 0.30 3.81 0.08; H 0.73 2.70 -1.25; H 1.94 3.13 -0.01; C -1.92 -1.56 1.64; H -1.21 -2.34 1.35; H -1.97 -1.52 2.74; H -2.93 -1.87 1.28; N -1.54 -0.28 1.08; C -2.47 0.77 1.44; H -3.49 0.56 1.05; H -2.14 1.74 1.05; H -2.57 0.86 2.54; C 0.31 -4.39 -1.33; H -0.29 -4.75 -0.48; H 0.13 -5.05 -2.19; H 1.38 -4.46 -1.06; C -0.07 -2.95 -1.65; H 0.54 -2.61 -2.51; C -1.54 -2.80 -2.01; H -1.78 -1.74 -2.21; H -2.17 -3.14 -1.18; H -1.79 -3.40 -2.90; O 0.20 -2.12 -0.53; H 1.22 -1.85 -0.21"}], "lowest_complexes_found": [{"what": "the products' complex", "enthalpy_over_the_free_reactants_at_298_K_kJ_mol": {"ωB97M-V": -108.3, "PW6B95-D3(BJ)": -104.6, "PBE0-D3(BJ)": -99.1, "r²SCAN-D4": -104.6, "range": "9.2 kJ/mol, 9% of their mean size", "signs": "agree"}, "entropy_at_298_K_J_mol_K": -203.5, "parting": ["Ti–N 2.43 Å, order 0.28", "H–O 2.77 Å, order 0.00"], "forming": ["Ti–O 1.84 Å, order 0.93", "H–N 1.01 Å, order 0.94"], "charge_on_the_first_reactants_atoms_e": 0.08}, {"what": "the reactants' complex", "enthalpy_over_the_free_reactants_at_298_K_kJ_mol": {"ωB97M-V": -31.0, "PW6B95-D3(BJ)": -28.7, "PBE0-D3(BJ)": -29.3, "r²SCAN-D4": -29.9, "range": "2.3 kJ/mol, 8% of their mean size", "signs": "agree"}, "entropy_at_298_K_J_mol_K": -178.4, "parting": ["Ti–N 1.92 Å, order 0.83", "H–O 0.98 Å, order 0.92"], "forming": ["Ti–O 3.88 Å, order 0.00", "H–N 2.01 Å, order 0.04"], "charge_on_the_first_reactants_atoms_e": 0.05}]}], "rates": {"°C": [100, 200, 300, 400], "log10_rate_constant_cm3_per_molecule_and_s": {"ωB97M-V": [-15.6, -15.8, -15.8, -15.9], "PW6B95-D3(BJ)": [-16.0, -16.1, -16.1, -16.1], "PBE0-D3(BJ)": [-15.4, -15.6, -15.7, -15.7], "r²SCAN-D4": [-14.6, -15.0, -15.2, -15.3], "range": [1.4, 1.1, 0.9, 0.8]}, "ωB97M-V_log10_chance_per_collision": [-6.1, -6.3, -6.4, -6.5], "ωB97M-V_limited_at_300_°C_by": "a saddle", "ωB97M-V_tunnelling_factor_at_the_highest_saddle": [1.0, 1.0, 1.0, 1.0]}, "doubts": ["Some of these results are doubtful; see the notes after them."], "notes_on_the_results": {"doubts": ["Its highest saddle lies below the free reactants in electronic energy, where transition-state theory overstates the rate. No barrier was sought on the way into the complex before it."]}, "run_times": ["search over shapes, conformers and spins, with the learned potential OrbMol-v2, 2 runs (37 to 39 atoms): 112 to 276 s each on 16 vCPUs (AMD EPYC, Intel Xeon).", "ωB97X-D3(BJ) relaxations and vibrations, and single points in four functionals, in PySCF, 2 runs (37 to 39 atoms): 5,897 to 7,961 s each on 16 vCPUs (Intel Xeon).", "search over shapes, conformers and spins, with the learned potential OrbMol-v2, 2 runs (10 to 12 atoms): 19 to 25 s each on 4 vCPUs (AMD EPYC).", "ωB97X-D3(BJ) relaxations and vibrations, and single points in four functionals, in PySCF, 2 runs (10 to 12 atoms): 95 to 201 s each on 4 vCPUs (AMD EPYC).", "search for a reaction's path, with the learned potential OrbMol-v2 (49 atoms): 5,589 s on 16 vCPUs (AMD EPYC).", "ωB97X-D3(BJ) saddle search and vibrations, and single points in four functionals, in PySCF (49 atoms): 16,325 s on 32 vCPUs (AMD EPYC).", "ωB97X-D3(BJ) relaxation of a complex, its vibrations, and single points in four functionals, in PySCF, 2 runs (49 atoms): 10,953 to 12,664 s each on 32 vCPUs (AMD EPYC).", "search for a reaction's path, with the learned potential OrbMol-v2 (49 atoms): 3,280 s on 32 vCPUs (AMD EPYC)."]}